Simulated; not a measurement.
{"property": "segregation of a dopant, solute or vacancy to a planar fault", "host": "GaAs", "host_structure": "zinc-blende", "fault": "intrinsic stacking fault on (1 1 1)", "guest": "Se on a site of As, at a charge of +1", "series": ["Guests on sites of As at the intrinsic stacking fault on (1 1 1) in zinc-blende GaAs"], "definition": "A segregation energy is that of the cell with the guest at a site, less that with it at the reference, 12.7 Å from the fault's middle. A negative one means that the fault binds the guest. The cell has a uniform background of opposite charge, and no free carriers. The record is for this charge alone, which needn't be the stable one. The fault is polar: in r²SCAN an electron's potential energy steps by +0.002 eV across it, as the height rises towards the cation face. So a positive guest lies 0.002 eV higher anywhere below the fault, until free carriers screen the step. Its energies are shifted to count from the crystal on the other side, with the repeated cell's own field taken out. Every method takes r²SCAN's step, so they agree more than they otherwise would. ", "method": "r²SCAN in VASP 6.6.1, with plane waves and PAW, in a fixed periodic cell of 192 sites, in which the faults lie 26 Å apart and the guest 13.9 Å from its images. The learned potential PET-MAD, which knows no charge, relaxed 20 starts, with the guest or its neighbours pushed off each site. r²SCAN relaxed every atom, from each ideal site, shaken and without symmetry. It took the PAW files As, Ga and Se, and our own optimiser moved the atoms. Any Bader charges are critic2's, on VASP's grid, and any moments are within the PAW spheres. The plane waves had a cutoff of 350 eV, with Gaussian smearing of 0.01 eV, and energies are taken to zero width. The k-mesh was 2×2×1, shifted off Γ. Each final structure was run with and without spin, unless it had closed shells and a gap of over 0.4 eV, and the lower state kept. HSE06 and PBEsol repeated the main sites as single points on r²SCAN's structures, at 350 and 350 eV. The structures were scaled by 1.002 for PBEsol, which brings the pure host to that functional's own volume. HSE06 began from r²SCAN's spin, at the one k-point (¼, ¼, ¼) and with a coarser grid for the orbitals, and its energies add r²SCAN's change from those to its own mesh and grid. There is no spin–orbit coupling, and no vibration or temperature. Neighbours are listed out to 3.00 Å, or to 1.22 times the nearest one's distance if that is more. The clean fault's and the perfect crystal's values are from smaller cells, with their own meshes and cutoffs. VASP's warning BRMIX is harmless where it comes from starting a charged cell with neutral atoms' densities.", "known_errors": "No segregation energy has been checked against a measurement. Wider or longer cells moved ten guests' energies by 0.003 eV (3%) on average, and at most by 0.019. A search with about three times the starts, and harder shakes, changed one of 32 cases drawn at random by over 0.01 eV: an interstitial H, by 0.08. None of those guests had a lone pair. Any checks and tests that are quoted were made in another program, our DFT code, on like cells. On 33 cases in semiconductors, the two programs' segregation energies differed on average by 0.005 eV (2%) in r²SCAN and 0.004 (2%) in HSE06, and at most by 0.04 of 1.5 eV.", "segregation_energy_on_the_site_nearest_the_fault's_middle_eV": {"r2SCAN": -0.026, "HSE06": -0.021, "PBEsol": -0.025}, "agreement": "The methods agree on the sign. They span 0.005, or 21% of their mean size.", "sites": [{"height_ang": -0.41, "segregation_energy_eV": {"r2SCAN": -0.026, "HSE06": -0.021, "PBEsol": -0.025}, "r2SCAN": {"without_the_guest": {"stacking": "hexagonal", "neighbours_ang": "3 Ga at 2.459, 1 Ga at 2.467"}, "neighbours_ang": "3 Ga at 2.568, 1 Ga at 2.577", "move_off_the_site_ang": 0.0, "bader_charge_e": -0.8, "gap_on_a_mesh_that_misses_the_band_edges_eV": 1.63}}, {"height_ang": 2.88, "segregation_energy_eV": {"r2SCAN": -0.018, "HSE06": -0.017, "PBEsol": -0.017}, "r2SCAN": {"without_the_guest": {"stacking": "hexagonal", "neighbours_ang": "3 Ga at 2.457, 1 Ga at 2.467"}, "neighbours_ang": "3 Ga at 2.567, 1 Ga at 2.575", "move_off_the_site_ang": 0.0, "bader_charge_e": -0.7, "gap_on_a_mesh_that_misses_the_band_edges_eV": 1.65}}, {"height_ang": -3.7, "segregation_energy_eV": {"r2SCAN": -0.004}, "r2SCAN": {"without_the_guest": {"stacking": "cubic", "neighbours_ang": "4 Ga at 2.457"}, "neighbours_ang": "4 Ga at 2.567", "move_off_the_site_ang": 0.0, "bader_charge_e": -0.7, "gap_on_a_mesh_that_misses_the_band_edges_eV": 1.6}}, {"height_ang": -10.25, "segregation_energy_eV": {"r2SCAN": 0.002}, "r2SCAN": {"without_the_guest": {"stacking": "cubic", "neighbours_ang": "4 Ga at 2.456"}, "neighbours_ang": "4 Ga at 2.566", "move_off_the_site_ang": 0.0, "bader_charge_e": -0.7, "gap_on_a_mesh_that_misses_the_band_edges_eV": 1.59}}, {"height_ang": 12.7, "role": "the reference", "stands_at_eV": 0.0, "r2SCAN": {"without_the_guest": {"stacking": "cubic", "neighbours_ang": "4 Ga at 2.456"}, "neighbours_ang": "4 Ga at 2.566", "move_off_the_site_ang": 0.0, "bader_charge_e": -0.7, "gap_on_a_mesh_that_misses_the_band_edges_eV": 1.59}}], "clean_fault_r2SCAN": {"energy_mJ_per_m2": 51.6, "expansion_along_the_normal_ang": 0.034, "volume_for_each_site_ang3": 22.84}, "perfect_crystal_r2SCAN": {"space_group": "F-43m (216)", "unstrained_cell_to_which_the_indices_refer": {"a_ang": 5.672, "b_ang": 5.672, "c_ang": 5.672, "alpha": 90.0, "beta": 90.0, "gamma": 90.0}, "bulk_modulus_at_fixed_shape_and_sites_GPa": 74, "unstrained_gap_on_its_own_denser_mesh_eV": 0.98}, "structures_r2SCAN": {"about": "The atoms are those nearest the guest, in Å from it, with z along the fault's normal.", "cell_ang": [[12.032, -6.947, 0.0], [0.0, 13.893, 0.0], [0.0, 0.0, 26.231]], "at_a_height_of_-0.41_ang": ["Se 0.000 0.000 0.000", "Ga 2.095 1.210 0.862", "Ga -2.095 1.210 0.861", "Ga 0.001 -2.420 0.862", "Ga 0.000 0.001 -2.577", "As -2.021 -3.473 -0.011", "As -4.018 -0.015 -0.010", "As 1.997 3.488 -0.011", "As 4.019 -0.015 -0.010", "As 2.023 -3.473 -0.011", "As -1.996 3.488 -0.011", "As 0.000 -2.332 -3.290", "As 2.021 1.167 -3.291", "As -2.020 1.167 -3.291", "As -2.003 1.157 3.306", "As 0.002 -2.315 3.306", "As 2.007 1.158 3.306", "Ga 0.002 0.000 4.123"], "at_the_reference": ["Se 0.000 0.000 0.000", "Ga 0.000 0.000 -2.565", "Ga 2.093 -1.209 0.858", "Ga -2.095 -1.209 0.859", "Ga -0.001 2.419 0.858", "As 2.019 3.474 -0.010", "As 4.018 0.013 -0.009", "As 1.998 -3.486 -0.009", "As 1.997 -1.153 3.292", "As -2.000 -3.486 -0.010", "As -4.019 0.012 -0.010", "As -2.021 3.474 -0.009", "As -1.998 -1.153 3.292", "As 2.019 1.166 -3.275", "As -0.001 2.308 3.292", "As -0.001 -2.332 -3.274", "As -2.020 1.166 -3.274"]}, "run_times": ["r²SCAN relaxation of the perfect crystal, in VASP (2 atoms): 119 s on 16 vCPUs (AMD EPYC).", "r²SCAN relaxation of a fault, with single points of it and of the perfect crystal, in VASP, 2 runs (16 to 28 atoms): 490 to 1,175 s each on 32 vCPUs (AMD EPYC).", "a search of a guest's sites and forms on the learned potential PET-MAD (192 atoms): 75 s on 16 vCPUs (AMD EPYC).", "r²SCAN runs of the wide cell without a guest, in VASP, 2 runs (192 atoms): 599 to 1,644 s each on 32 vCPUs (AMD EPYC).", "r²SCAN relaxation and single point of a guest at one site, in VASP, 5 runs (192 atoms): 1,670 to 2,235 s each on 32 vCPUs (AMD EPYC).", "HSE06 single points on r²SCAN's structures, in VASP, 3 runs (192 atoms): 2,902 to 4,212 s each on 32 vCPUs (AMD EPYC).", "PBEsol search for the perfect crystal's volume, in VASP (2 atoms): 22 s on 16 vCPUs (Intel Xeon).", "PBEsol single points on r²SCAN's structures, in VASP, 3 runs (192 atoms): 206 to 568 s each on 32 vCPUs (AMD EPYC)."]}